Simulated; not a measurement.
{"formula": "LuY7O12", "space_group": "I2_12_12_1", "property": "Bader charges", "method": {"name": "r²SCAN, with Bader's analysis of the density", "program": "our DFT code", "known_error": "In our tests on over 100 crystals, our DFT code's and VASP's mean charges of an element differed by 0.01 e in the median, and by about 0.3 e at most, in perchlorates, where our DFT code's match a calculation with all the electrons."}, "notes": ["A Bader charge is not an oxidation state: in a salt it's usually smaller, and in an alloy it also counts how the atoms share the space.", "Our own script averages the atoms' charges, and gives any maximum of the density on a bond between two like atoms of a non-metal or metalloid to those atoms.", "The remaining notes are on the crystal's structure and ground state.", "The gap in r²SCAN is typically 20 to 30% too narrow, by our tests."], "values": {"mean_charges_e": {"Lu": 2.18, "Y": 2.21, "O": -1.47}, "mean_basin_volumes_Å3": {"Lu": 12.5, "Y": 12.9, "O": 16.1}}, "structure": {"cell": {"a": 10.577, "b": 10.575, "c": 10.584}, "sites": [["Lu", "4a", 0.033, 0, 0.25], ["Y", "4a", 0.5325, 0, 0.25], ["Y", "4b", 0.25, 0.0313, 0], ["Y", "4b", 0.25, 0.5325, 0], ["Y", "4c", 0, 0.25, 0.4664], ["Y", "4c", 0, 0.25, 0.9685], ["Y", "8d", 0.2485, 0.2502, 0.2491], ["O", "8d", 0.1069, 0.1487, 0.1215], ["O", "8d", 0.1101, 0.3478, 0.6199], ["O", "8d", 0.1181, 0.3929, 0.3466], ["O", "8d", 0.1205, 0.1093, 0.8487], ["O", "8d", 0.1512, 0.1199, 0.3894], ["O", "8d", 0.1518, 0.3796, 0.8912]], "relaxed_in": "r²SCAN", "starting_structure": "a guess, made by putting other elements into another crystal's structure, and relaxing or resizing it with learned potentials"}, "ground_state": {"method": "r²SCAN", "program": "our DFT code", "energy_above_hull_meV_per_atom": 1, "magnetic_order": "none"}, "run_times": {"this_property": ["Our DFT code, r²SCAN single point with Bader charges (40 atoms, 72 k-points): 30 s on 16 vCPUs (AMD EPYC)."]}}